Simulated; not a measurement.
{"series": "Ordered monolayers: R = 1H,1H,2H,2H-perfluorodecyl; bare monoclinic ZrO₂(-111); 2.25 molecules per nm²", "what_changes": "the head", "about": "These values are gathered from the members' own records, and the series may have further members that aren't given here. A pair of members is compared in the methods that have both. The methods disagree on it if two put it in opposite orders, each by more than any stated margin, and it's otherwise too close to tell if one is within that margin. Signs are counted likewise. A percentage is null where the mean size is within the margin. Agreement between methods doesn't show that they're right.", "quantities": [{"quantity": "the energy of the equation, per molecule, in eV", "methods_and_checks": ["Plane-wave PAW DFT in VASP 6.6.1, at 0 K with no vibrations. rev-vdW-DF2 relaxed the structures, and r²SCAN+rVV10, optB88-vdW and BEEF-vdW are single points on those. These calculations missed our marks against measured monolayers, as their changes of work function are off by 69 to 87%, mostly too negative, and their energies are unchecked. A second, harder search of 55 random layers found a packing over 0.1 eV lower for 3 of them, by up to 0.3 eV (16%). It moved their changes of work function, which depend strongly on the packing, by about 0.14 eV (12%) on average, and by up to 1.6 eV."], "members": [{"member": "R–COOH → RCOO* + H*", "rev-vdW-DF2": -2.95, "r²SCAN+rVV10": -3.33, "optB88-vdW": -3.45, "BEEF-vdW": -2.69}, {"member": "R–NH₂ → RNH₂*", "rev-vdW-DF2": -1.99, "r²SCAN+rVV10": -2.27, "optB88-vdW": -2.53, "BEEF-vdW": -1.77}, {"member": "R–OH → RO* + H*", "rev-vdW-DF2": -2.14, "r²SCAN+rVV10": -2.5, "optB88-vdW": -2.68, "BEEF-vdW": -1.86}, {"member": "R–PO(OH)₂ → RPO₃H* + H*", "note": "Protons moved as it relaxed. In each cell the molecules have given 2 to the face, where by the equation they give 1. The values are of the relaxed structure.", "rev-vdW-DF2": -4.02, "r²SCAN+rVV10": -4.56, "optB88-vdW": -4.58, "BEEF-vdW": -3.61}, {"member": "R–SH → RS* + H*", "rev-vdW-DF2": -2.0, "r²SCAN+rVV10": -2.35, "optB88-vdW": -2.49, "BEEF-vdW": -1.7}, {"member": "R–SO₃H → RSO₃* + H*", "rev-vdW-DF2": -3.56, "r²SCAN+rVV10": -4.04, "optB88-vdW": -4.17, "BEEF-vdW": -3.29}], "agreement": {"margin": 0.1, "all methods": {"on_each_member's_sign": {"agree": 6, "disagree": 0}, "on_each_pair's_order": {"agree": 13, "disagree": 0, "too_close_to_tell": 2}}, "r²SCAN+rVV10 against rev-vdW-DF2": {"on_each_member's_sign": {"agree": 6, "disagree": 0}, "on_each_pair's_order": {"agree": 14, "disagree": 0, "too_close_to_tell": 1}, "mean_difference": -0.398, "mean_absolute_difference_as_percent_of_the_mean_size": 14.3, "mean_absolute_difference_in_changes_between_members_as_percent_of_their_mean_size": 10.9}, "optB88-vdW against rev-vdW-DF2": {"on_each_member's_sign": {"agree": 6, "disagree": 0}, "on_each_pair's_order": {"agree": 14, "disagree": 0, "too_close_to_tell": 1}, "mean_difference": -0.54, "mean_absolute_difference_as_percent_of_the_mean_size": 19.4, "mean_absolute_difference_in_changes_between_members_as_percent_of_their_mean_size": 5.0}, "BEEF-vdW against rev-vdW-DF2": {"on_each_member's_sign": {"agree": 6, "disagree": 0}, "on_each_pair's_order": {"agree": 13, "disagree": 0, "too_close_to_tell": 2}, "mean_difference": 0.29, "mean_absolute_difference_as_percent_of_the_mean_size": 10.4, "mean_absolute_difference_in_changes_between_members_as_percent_of_their_mean_size": 6.9}}}, {"quantity": "the change of work function, in eV", "methods_and_checks": ["Plane-wave PAW DFT in VASP 6.6.1, at 0 K with no vibrations. rev-vdW-DF2 relaxed the structures, and r²SCAN+rVV10, optB88-vdW and BEEF-vdW are single points on those. These calculations missed our marks against measured monolayers, as their changes of work function are off by 69 to 87%, mostly too negative, and their energies are unchecked. A second, harder search of 55 random layers found a packing over 0.1 eV lower for 3 of them, by up to 0.3 eV (16%). It moved their changes of work function, which depend strongly on the packing, by about 0.14 eV (12%) on average, and by up to 1.6 eV."], "members": [{"member": "R–COOH → RCOO* + H*", "rev-vdW-DF2": 0.11, "r²SCAN+rVV10": 0.13, "optB88-vdW": 0.12, "BEEF-vdW": 0.2}, {"member": "R–NH₂ → RNH₂*", "rev-vdW-DF2": -0.63, "r²SCAN+rVV10": -0.62, "optB88-vdW": -0.63, "BEEF-vdW": -0.6}, {"member": "R–OH → RO* + H*", "rev-vdW-DF2": -1.01, "r²SCAN+rVV10": -1.0, "optB88-vdW": -1.02, "BEEF-vdW": -0.94}, {"member": "R–PO(OH)₂ → RPO₃H* + H*", "note": "Protons moved as it relaxed. In each cell the molecules have given 2 to the face, where by the equation they give 1. The values are of the relaxed structure.", "rev-vdW-DF2": 0.17, "r²SCAN+rVV10": 0.24, "optB88-vdW": 0.19, "BEEF-vdW": 0.29}, {"member": "R–SH → RS* + H*", "rev-vdW-DF2": 0.56, "r²SCAN+rVV10": 0.62, "optB88-vdW": 0.58, "BEEF-vdW": 0.65}, {"member": "R–SO₃H → RSO₃* + H*", "rev-vdW-DF2": -0.09, "r²SCAN+rVV10": -0.05, "optB88-vdW": -0.08, "BEEF-vdW": 0.01}], "agreement": {"margin": 0.3, "all methods": {"on_each_member's_sign": {"agree": 3, "disagree": 0, "too_close_to_tell": 3}, "on_each_pair's_order": {"agree": 12, "disagree": 0, "too_close_to_tell": 3}}, "r²SCAN+rVV10 against rev-vdW-DF2": {"on_each_member's_sign": {"agree": 3, "disagree": 0, "too_close_to_tell": 3}, "on_each_pair's_order": {"agree": 12, "disagree": 0, "too_close_to_tell": 3}, "mean_difference": 0.035, "mean_absolute_difference_as_percent_of_the_mean_size": 8.2, "mean_absolute_difference_in_changes_between_members_as_percent_of_their_mean_size": 4.5}, "optB88-vdW against rev-vdW-DF2": {"on_each_member's_sign": {"agree": 3, "disagree": 0, "too_close_to_tell": 3}, "on_each_pair's_order": {"agree": 12, "disagree": 0, "too_close_to_tell": 3}, "mean_difference": 0.00833, "mean_absolute_difference_as_percent_of_the_mean_size": 2.7, "mean_absolute_difference_in_changes_between_members_as_percent_of_their_mean_size": 2.0}, "BEEF-vdW against rev-vdW-DF2": {"on_each_member's_sign": {"agree": 3, "disagree": 0, "too_close_to_tell": 3}, "on_each_pair's_order": {"agree": 12, "disagree": 0, "too_close_to_tell": 3}, "mean_difference": 0.0833, "mean_absolute_difference_as_percent_of_the_mean_size": 19.5, "mean_absolute_difference_in_changes_between_members_as_percent_of_their_mean_size": 5.2}}}]}